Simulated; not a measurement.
{"material": "amorphous Si₇₃Al₁₇Ti₁₀ oxynitride with 33% N", "family": "silicate, aluminate and oxynitride glasses", "design": {"Al": 17, "Mg": 0, "Sr": 0, "La": 0, "Y": 0, "Sc": 0, "Ta": 0, "Ti": 10, "nitrogen": 33}, "nominal_atomic_percent": {"Si": 27.61, "Al": 6.43, "Ti": 3.78, "O": 41.66, "N": 20.52}, "method": "One small cell of this glass, which a learned potential quenched from the melt. r²SCAN in the DFT code relaxed the atoms without spin, in a cell whose volume the potential had set, and HSE06 was run on the result. A gap lies between a cell's highest filled and lowest empty levels at Γ, so tail and defect states count. The formation energy is from the elements' crystals and O₂ and N₂ molecules, with no correction. The quench is many orders of magnitude faster than any real melt's, and the glass has no hydrogen or pores, so a deposited film may be denser or lighter. This composition may crystallise, unmix or lose nitrogen when it is really melted.", "check_against_measurements": "None of these values has been checked against measurements.", "atoms_in_the_cell": {"Al": 5, "N": 17, "O": 34, "Si": 23, "Ti": 3}, "shows_crystalline_order": false, "formation_energy_ev_per_atom": -2.259, "r2scan_gap_ev": 2.801, "hse06_gap_ev": 3.976, "relaxation": {"converged": true, "steps": 7, "energy_change_ev": -0.211, "largest_force_left_ev_per_angstrom": 0.034}, "structure_from_the_learned_potential": {"cubic_cell_side_angstrom": 10.173, "positions_angstrom": {"Al": [[8.485, 7.496, 6.241], [4.308, 1.908, 5.344], [6.625, 7.843, 3.658], [4.799, 4.177, 2.484], [6.002, 1.901, 0.66]], "N": [[3.374, 2.905, 2.432], [4.548, 8.324, 6.907], [4.781, 7.682, 3.715], [2.658, 8.867, 5.525], [3.462, 6.21, 5.806], [9.544, 6.433, 7.206], [5.672, 1.265, 2.333], [9.503, 0.444, 8.803], [7.115, 4.757, 8.882], [5.378, 8.68, 9.459], [3.778, 7.749, 0.849], [8.267, 1.655, 3.724], [4.626, 6.041, 8.614], [8.534, 4.956, 1.039], [0.159, 5.187, 9.172], [1.426, 0.32, 6.813], [2.822, 9.676, 8.838]], "O": [[3.435, 3.426, 5.365], [4.853, 1.432, 9.608], [9.936, 2.706, 10.104], [6.864, 9.514, 4.069], [1.134, 4.328, 1.424], [3.465, 0.192, 1.319], [2.081, 6.816, 8.004], [6.917, 10.061, 7.596], [5.936, 4.662, 3.75], [4.085, 1.048, 6.956], [4.847, 3.389, 7.924], [7.666, 7.367, 2.397], [6.085, 6.193, 0.679], [6.177, 1.846, 5.02], [8.468, 1.66, 6.524], [7.21, 7.539, 7.603], [1.656, 4.955, 3.971], [7.545, 1.629, 0.064], [9.598, 0.731, 1.514], [10.15, 6.538, 2.358], [0.675, 2.504, 3.2], [0.338, 0.031, 3.899], [9.093, 9.209, 6.373], [8.85, 7.367, 0.039], [3.744, 0.848, 4.093], [7.383, 6.691, 4.957], [0.257, 7.402, 4.843], [5.973, 5.096, 6.421], [5.91, 3.693, 1.059], [2.264, 7.431, 3.155], [1.449, 4.673, 6.658], [7.958, 3.978, 5.256], [3.813, 5.544, 2.225], [2.468, 2.279, 8.677]], "Si": [[6.938, 4.811, 0.396], [6.772, 5.103, 5.037], [3.714, 7.124, 2.442], [1.798, 3.556, 2.663], [0.83, 5.755, 7.734], [9.81, 1.229, 3.062], [3.618, 6.779, 7.447], [5.003, 7.067, 10.009], [6.065, 8.692, 7.895], [8.773, 6.658, 1.517], [3.945, 1.238, 2.529], [3.079, 9.702, 7.032], [9.091, 1.316, 0.056], [0.958, 6.631, 3.607], [3.911, 7.782, 5.174], [5.679, 4.8, 7.979], [3.84, 9.325, 0.051], [6.712, 0.855, 3.588], [8.516, 0.249, 7.385], [4.043, 2.063, 8.385], [7.834, 2.369, 5.223], [2.58, 4.772, 5.488], [10.067, 4.263, 0.356]], "Ti": [[1.326, 0.761, 8.561], [8.638, 6.156, 8.817], [0.822, 9.313, 5.398]]}}, "structure_relaxed_by_dft": {"cubic_cell_side_angstrom": 10.173, "positions_angstrom": {"Al": [[8.449, 7.48, 6.337], [4.299, 1.913, 5.333], [6.624, 7.857, 3.667], [4.81, 4.171, 2.49], [6.001, 1.913, 0.635]], "N": [[3.386, 2.896, 2.423], [4.563, 8.315, 6.904], [4.779, 7.713, 3.72], [2.651, 8.916, 5.56], [3.465, 6.222, 5.805], [9.564, 6.45, 7.259], [5.676, 1.259, 2.303], [9.482, 0.452, 8.803], [7.1, 4.734, 8.869], [5.367, 8.671, 9.466], [3.785, 7.744, 0.86], [8.268, 1.667, 3.711], [4.636, 6.054, 8.608], [8.549, 4.994, 0.953], [0.194, 5.119, 9.144], [1.37, 0.326, 6.836], [2.822, 9.655, 8.829]], "O": [[3.453, 3.446, 5.311], [4.85, 1.47, 9.587], [9.977, 2.67, 0.018], [6.871, 9.533, 4.059], [1.152, 4.357, 1.426], [3.454, 0.183, 1.319], [2.089, 6.82, 8.004], [6.894, 10.048, 7.59], [5.963, 4.68, 3.743], [4.055, 1.059, 6.941], [4.799, 3.408, 7.881], [7.656, 7.373, 2.4], [6.094, 6.192, 0.68], [6.177, 1.85, 4.988], [8.45, 1.643, 6.515], [7.19, 7.514, 7.65], [1.673, 4.95, 3.955], [7.56, 1.683, 0.079], [9.571, 0.672, 1.519], [10.125, 6.532, 2.393], [0.693, 2.475, 3.135], [0.326, 0.037, 3.919], [9.073, 9.196, 6.382], [8.881, 7.406, 0.054], [3.765, 0.839, 4.083], [7.395, 6.704, 4.982], [0.345, 7.389, 4.867], [5.952, 5.099, 6.406], [5.91, 3.698, 1.068], [2.269, 7.436, 3.148], [1.466, 4.669, 6.632], [7.96, 3.975, 5.281], [3.831, 5.547, 2.26], [2.443, 2.278, 8.673]], "Si": [[6.927, 4.801, 0.368], [6.789, 5.11, 5.04], [3.722, 7.13, 2.453], [1.818, 3.547, 2.645], [0.85, 5.744, 7.725], [9.805, 1.22, 3.041], [3.618, 6.784, 7.446], [5.001, 7.057, 10.015], [6.054, 8.672, 7.903], [8.767, 6.686, 1.508], [3.957, 1.223, 2.52], [3.065, 9.71, 7.067], [9.083, 1.303, 0.064], [0.976, 6.614, 3.6], [3.914, 7.811, 5.187], [5.672, 4.797, 7.966], [3.83, 9.313, 0.042], [6.711, 0.869, 3.57], [8.496, 0.244, 7.404], [4.007, 2.084, 8.375], [7.827, 2.366, 5.219], [2.591, 4.784, 5.473], [10.093, 4.246, 0.356]], "Ti": [[1.297, 0.767, 8.545], [8.665, 6.11, 8.882], [0.776, 9.278, 5.389]]}}, "run_times": ["a learned potential's quench at 7 K/ps in LAMMPS, 4 melts to a run, 4 runs (399 to 402 atoms): 3,617 to 3,711 s each on 4 vCPUs (AMD EPYC).", "a learned potential's quench of 6 small cells in LAMMPS (82 atoms): 282 s on 4 vCPUs (AMD EPYC).", "r²SCAN relaxation, 6 runs (79 to 82 atoms): 19 to 64 s each on 16 vCPUs (AMD EPYC).", "r²SCAN single point, 6 runs (79 to 82 atoms): 8 to 25 s each on 16 vCPUs (AMD EPYC, Intel Xeon).", "HSE06 single point, 6 runs (79 to 82 atoms): 24 to 111 s each on 16 vCPUs (AMD EPYC, Intel Xeon)."]}